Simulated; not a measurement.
{"property": "nucleation of a metal on a surface: a small cluster, flat against heaped", "metal": "Sb", "atoms": 3, "substrate": "bare β-Si₃N₄(0001)", "series": ["Sb clusters on bare β-Si₃N₄(0001), by the number of atoms", "Clusters of 3 atoms on bare β-Si₃N₄(0001), by the metal", "Clusters of 3 Sb atoms, by the substrate"], "slab": "The slab was cut from the bulk crystal, with five atomic planes. Its lowest layers are held at the bulk's places, and their cut bonds are capped with H. Its top was annealed with the learned potential PET-MAD-S 1.6, and r²SCAN+rVV10 then chose among several forms. Its cell has 123 atoms. This is the cleaved face, whose threefold Si and twofold N atoms have states in the gap. The crystal's own narrow channels run straight through the slab, to its held back. So a structure in which the slab's atoms have moved far can count some of that gain as binding.", "method": "Plane-wave PAW DFT, with a dipole correction, a 2×2 k-mesh and 0.03 eV of Gaussian smearing, from which the energies are extrapolated to none. r²SCAN+rVV10 (cutoff 510 eV) chose the structures. PBEsol (510 eV) and rev-vdW-DF2 (510 eV) relaxed those again wherever they give a value, with no wider search. All are on r²SCAN+rVV10's lattice. In the DFT code each final energy had a search for lower electronic states with collinear spins, which doesn't try every magnetic order. There is no spin–orbit, zero-point or thermal term, and no vibrations were calculated. The free atom is in each method's lowest state, which needn't be the real atom's.", "search": "The learned potentials PET-MAD-S v1.6.0 and PET-OMat-S v1.0.0 (with D3) and a third one relaxed 370 random, grown and altered starts, and any that split or came within 4.3 Å of its periodic image was dropped. r²SCAN+rVV10 at 450 eV on a 1×1 k-mesh shifted off Γ began to relax 12 of their low structures, and went on with 5, of which 2 had the full settings. A potential also chose some of the relaxations' steps, but every structure here ends on DFT's own forces (at most 0.06 eV/Å, or 0.08 in the other relaxed methods).", "definitions": "A cluster is heaped if an atom sits on top of others, or stands over 1.2 Å above one and clearly further from the slab, so an upright one counts. Any other is called flat, and can be tilted, puckered or even three-dimensional. Either may be a saddle. One under which a bond of the slab has parted counts apart, as reacted. Reactions, alloying and defects weren't searched for. But for their difference, the energies are of the lower of flat and heaped, and a positive binding is a gain.", "known_errors": "This method missed our own marks against measurements. In r²SCAN+rVV10, dimers' binding on metals had a median error of 47% (0.09 eV; always guessing the measured median gives 34%), too strong in 6 of 14, with the right sign in 10 of 11 changes over 0.1 eV. Lone atoms' binding, nearly all on metals, had a median error of 26% (0.53 eV; always guessing the measured median gives 15%), too strong in 21 of 26, with the right sign in 48 of 62 changes over 0.1 eV. Whether the flat cluster of six is the lower gave the observed wetting in 50 of 59 pairs, and wrongly said 'wets' in 9 and 'does not wet' in 0, while guessing that metals alone are wetted gets 50. No nitride, silica or passivated face was among these. A search of twice the effort from another seed, on 25 random pairs of this sort, ended over 0.1 eV lower for 8 of 129 structures and as much higher for 1 (by at most 1.2 eV, or 11% of that one's binding against free atoms). It found 6 forms that the first hadn't, and missed 3. With a denser mesh (and a metal one layer thicker) or a wider sheet, the binding per atom of 12 clusters of four against free atoms moved by at most 0.09 eV (2%). Heaped less flat moved by at most 0.11 eV (10% of its mean size), but for one case whose new search missed the lowest heap, by 2.0 eV.", "structures_in_r²SCAN+rVV10": {"surface_cell_ang": [[13.16, 0.0], [-6.58, 11.4]], "flat": {"shape": "planar", "raised_atoms": 0, "distances_between_neighbours_ang": [2.92, 3.29], "each_atom's_nearest_in_the_slab_ang": ["N 2.10", "N 2.20", "N 2.23, N 2.36"], "heights_over_the_clean_slab's_highest_atom_but_H_ang": [1.45, 1.48, 0.95], "largest_move_of_a_slab_atom_but_H_ang": 0.43, "bader_charge_e": 1.69, "atoms'_Hirshfeld_moments_muB": [0.0, 0.0, 0.0], "moment_of_the_cell_muB": 1.0, "highest_filled_and_lowest_empty_level_on_the_mesh_from_the_vacuum_eV": [-4.99, -3.72], "binding_within_the_cluster_lifted_off_and_frozen_eV": 3.12, "binding_of_that_frozen_cluster_to_the_slab_eV": 6.87, "distance_to_its_periodic_image_ang": 8.1, "atoms_from_its_middle_ang": ["Sb 0.62 2.49 0.16", "Sb 1.07 -0.39 0.18", "Sb -1.69 -2.09 -0.34"], "nearest_slab_atoms_ang": ["N 1.52 3.35 -1.53", "N -0.39 -0.47 -1.46", "N -2.72 -3.64 -1.58", "Si -0.97 1.26 -1.50", "Si 2.91 -1.14 -1.53", "Si -3.46 -0.54 -1.56", "N -0.53 -2.76 -2.92", "Si -2.26 -2.89 -3.08", "N -2.86 -1.29 -3.06", "Si 3.23 3.17 -1.49", "Si 0.53 3.46 -2.96", "N -0.47 2.02 -2.98", "Si 0.20 -1.19 -2.99"]}, "heaped": {"shape": "planar", "raised_atoms": 1, "distances_between_neighbours_ang": [2.79, 2.83, 2.96], "each_atom's_nearest_in_the_slab_ang": ["N 2.07", "N 3.63", "Si 2.59, N 2.89"], "heights_over_the_clean_slab's_highest_atom_but_H_ang": [1.36, 3.22, 1.97], "largest_move_of_a_slab_atom_but_H_ang": 0.35, "bader_charge_e": 0.69, "atoms'_Hirshfeld_moments_muB": [0.0, 0.9, 0.0], "moment_of_the_cell_muB": 1.0, "highest_filled_and_lowest_empty_level_on_the_mesh_from_the_vacuum_eV": [-5.45, -4.24], "binding_within_the_cluster_lifted_off_and_frozen_eV": 5.06, "binding_of_that_frozen_cluster_to_the_slab_eV": 3.87, "distance_to_its_periodic_image_ang": 10.5, "atoms_from_its_middle_ang": ["Sb 0.42 1.30 -0.82", "Sb 1.13 -0.66 1.04", "Sb -1.55 -0.64 -0.22"], "nearest_slab_atoms_ang": ["N 0.79 0.13 -2.49", "Si -0.27 -1.23 -2.39", "Si -0.06 3.38 -2.51", "N -3.39 -0.26 -2.42", "Si 1.30 0.95 -3.90", "N 0.59 2.55 -3.89"]}}, "lone_adatom": {"binding_against_the_free_atom_eV": {"r²SCAN+rVV10": 3.07, "PBEsol": 3.31, "rev-vdW-DF2": 3.13}, "in_r²SCAN+rVV10": {"each_atom's_nearest_in_the_slab_ang": ["N 2.10, N 2.37"], "heights_over_the_clean_slab's_highest_atom_but_H_ang": [1.03], "largest_move_of_a_slab_atom_but_H_ang": 0.41, "bader_charge_e": 0.9, "atoms'_Hirshfeld_moments_muB": [0.0], "moment_of_the_cell_muB": 1.0, "highest_filled_and_lowest_empty_level_on_the_mesh_from_the_vacuum_eV": [-5.34, -3.35]}}, "free_atom's_unpaired_electrons": {"r²SCAN+rVV10": 3.0, "PBEsol": 3.0, "rev-vdW-DF2": 3.0, "HSE06+D3(BJ)": 3.0}, "clean_slab_in_r²SCAN+rVV10": {"band_edges_from_the_vacuum_on_a_3x3_mesh_through_Gamma_eV": [-6.19, -3.34]}, "other_runs": "Those of the lone adatom, the clean slab and the other references are in this pair's record of two atoms, and each smaller cluster's in its own.", "notes_on_the_results": {"doubts": ["With 3 Sb, a flat structure that was about 1.8 eV lower on the rough settings didn't keep that form as it was relaxed further. So the flat one that is left lies high, and the energies that would rest on it are left out."]}, "run_times": ["relaxations with a learned potential, and not DFT, 4 runs (126 atoms): 1 to 16 s each on one shared H100.", "search for a cluster's structures on the learned potential PET-MAD-S v1.6.0 (126 atoms): 645 s on 8 vCPUs (Intel Xeon).", "search for a cluster's structures on the learned potential PET-OMat-S v1.0.0 (126 atoms): 348 s on 8 vCPUs (AMD EPYC).", "r²SCAN+rVV10 points of a first look at a cluster, in the DFT code, 4 runs (126 atoms): 11 to 14 s each on one H100.", "r²SCAN+rVV10 points of a first look at a cluster (first steps chosen on PET-MAD-S v1.6.0, corrected to them), in the DFT code, 3 runs (126 atoms): 20 to 23 s each on one H100.", "r²SCAN+rVV10 points of a first look at a cluster (first steps chosen on PET-OMat-S v1.0.0, corrected to them), in the DFT code, 5 runs (126 atoms): 18 to 27 s each on one H100.", "r²SCAN+rVV10 points that relax a cluster (first steps chosen on PET-OMat-S v1.0.0, corrected to them), in the DFT code, 2 runs (126 atoms): 22 to 36 s each on one H100.", "r²SCAN+rVV10 points that relax a cluster (first steps chosen on PET-MAD-S v1.6.0, corrected to them), in the DFT code (126 atoms): 27 s on one H100.", "r²SCAN+rVV10 points that relax a cluster, in the DFT code, 2 runs (126 atoms): 9 to 11 s each on one H100.", "r²SCAN+rVV10 points that relax a cluster, with the search for lower states, in the DFT code, 2 runs (126 atoms): 22 to 25 s each on one H100.", "PBEsol points that relax a cluster, with the search for lower states, in the DFT code, 2 runs (126 atoms): 20 to 22 s each on one H100.", "rev-vdW-DF2 points that relax a cluster, with the search for lower states, in the DFT code, 2 runs (126 atoms): 20 to 22 s each on one H100.", "r²SCAN+rVV10 single points of a cluster lifted off its slab, with the search for lower states, in the DFT code, 2 runs (3 atoms): 10 to 11 s each on one H100."]}